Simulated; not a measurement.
{"title": "Ordered monolayers of R–Si(OH)₃ (R = octadecyl) on β-Si₃N₄(0001) with 6.0 OH and 6.0 NH per nm²", "method": "Plane-wave PAW DFT in VASP 6.6.1, at 0 K with no vibrations. rev-vdW-DF2 relaxed the structures, and r²SCAN+rVV10, optB88-vdW and BEEF-vdW are single points on those. The three vdW-DFs use VASP's recommended PAW datasets at 500 eV, and r²SCAN+rVV10 harder ones at 600 eV. The single points have real-space projectors, a dipole correction and on a metal a finer mesh of k-points than the relaxations. Smearing is Gaussian, of 0.15 eV on a metal and otherwise 0.03, and energies are extrapolated to none. At each density, rigid molecules with extended chains were packed from random starts, the learned potential PET-MAD-S with D3 relaxed and varied the best of those, and DFT relaxed the lowest few. The free molecule is the lowest of up to four conformers, with its chain extended.", "known_errors": "This kind of calculation missed our marks against measured monolayers, each of which was compared at its measured density, or else at the one with the lowest energy per molecule. For 33 layers the change of work function was off by 0.5 to 0.6 eV (69 to 87%, by the functional), mostly too negative, which is about as poor as guessing one value. Only 8 of those were measured from a clean face, and there rev-vdW-DF2 was off by 0.4 eV (56%). The tilts of 22 were off by 23° (109%), mostly too large. The thicknesses of 13 were off by 18%, and the densities of 18 by 19%, both mostly too small. The energies are unchecked. A second, harder search of 55 random layers found a packing over 0.1 eV lower for 3 of them, by up to 0.3 eV (16%). It moved their changes of work function, which depend strongly on the packing, by about 0.14 eV (12%) on average, and by up to 1.6 eV. Finer k-points moved 16 layers' energies by at most 0.02 eV (0.3% on average). The layer is a perfect crystal with at most three molecules in its cell, on a flat face. So small a cell can space the heads unevenly, which overstates a layer's crowding. A real layer has disordered chains, domains and pinholes, and may rebuild the face, as thiolates do on Cu, Ag and Au by binding adatoms. The search started from the stated form of the head, with acidic protons free to move, so another form may be lower. No barrier to forming the layer, or to its falling apart, was calculated. The energies leave out the entropy that a gas loses on binding, and any solvent, so they don't by themselves say which density forms. Its silanols aren't condensed with each other, as a real silane layer's partly are.", "face": {"name": "β-Si₃N₄(0001) with 6.0 OH and 6.0 NH per nm²", "made": "The slab was cut from the bulk crystal, with five atomic planes. Its lowest layers are held at the bulk's places, and their cut bonds are capped with H. Its top was annealed with the learned potential PET-MAD-S 1.6, and r²SCAN+rVV10 then chose among several forms. It keeps the lattice constants of r²SCAN+rVV10, and was relaxed again in each layer's own cell.", "caveat": "The crystal's own narrow channels run straight through the slab, to its held back. Its lowest empty level lies at its back.", "known_error": "The values are for the face as it was prepared, unless a doubt says otherwise."}, "molecule": {"formula": "C₁₈H₄₀O₃Si", "smiles": "O[Si](O)(O)CCCCCCCCCCCCCCCCCC", "R": "octadecyl"}, "equation": "O–H* + R–Si(OH)₃ → O–Si(OH)₂R* + H₂O", "notation": "* marks what is on the face, and a negative energy is downhill from the clean face and the gas. A tilt is from the face's normal, and the thickness runs from the clean face's highest atom to each molecule's highest, both other than H, and is averaged over the cell's molecules. The change of work function is that of the vacuum level over the face, against that under the slab. It leaves out band bending.", "layers": [{"molecules_per_nm²": 4.0, "area_per_molecule_Å²": 25.0, "molecules_in_the_cell": 2, "k_points": "3×3", "energy_per_area_in_rev-vdW-DF2_eV_per_nm²": -7.1, "tilt_of_each_tail_degrees": [44, 44], "thickness_Å": 18.7, "gauche_bonds_within_the_cell's_tails": 0, "each_molecule's_bonds_to_the_face_Å": ["Si–O 1.63", "Si–O 1.65"], "packings_relaxed_with_the_potential": 80, "DFT's_other_packings_above_it_eV_per_molecule": [0.09, 0.14]}, {"molecules_per_nm²": 2.0, "area_per_molecule_Å²": 50.0, "molecules_in_the_cell": 1, "k_points": "3×3", "energy_per_area_in_rev-vdW-DF2_eV_per_nm²": -4.1, "tilt_of_each_tail_degrees": [69], "thickness_Å": 10.2, "gauche_bonds_within_the_cell's_tails": 0, "each_molecule's_bonds_to_the_face_Å": ["Si–O 1.65"], "packings_relaxed_with_the_potential": 80, "DFT's_other_packings_above_it_eV_per_molecule": [0.01, 0.03]}], "between_the_densities": {"molecules_per_nm²_with_the_lowest_energy_per_molecule": {"rev-vdW-DF2": 2.0, "r²SCAN+rVV10": 2.0, "optB88-vdW": 2.0, "BEEF-vdW": 2.0}, "one_density_is_within_0.05_eV_of_the_lowest_in_every_method": true, "note": "An added molecule's energy is a small difference between two layers, which magnifies their errors several times."}, "structure_of_one_layer": {"molecules_per_nm²": 4.0, "cell_Å": [[6.579, 3.798, 0.0], [-6.579, 3.798, 0.0], [0.0, 0.0, 54.0]], "atoms_Å": ["Si 1.52 2.21 2.20 held", "H 1.97 1.46 1.00 held", "Si 3.91 4.01 2.20 held", "H 4.33 4.77 1.00 held", "Si 1.15 5.18 2.20 held", "H 0.28 5.16 1.00 held", "N 2.19 3.80 2.20 held", "N -0.20 2.39 2.20 held", "H -0.66 2.73 1.36 held", "N -1.97 6.22 2.20 held", "H -2.03 5.66 1.36 held", "N -4.41 2.78 2.20 held", "H -3.89 3.00 1.36 held", "Si -1.52 5.39 3.65 held", "Si -3.91 3.59 3.65 held", "Si -1.15 2.42 3.65 held", "N -2.19 3.80 3.65 held", "N 0.20 5.20 3.65 held", "N 1.97 1.37 3.65 held", "N 4.41 4.82 3.65 held", "Si 1.51 2.21 5.10", "Si 3.92 4.01 5.12", "Si 1.15 5.19 5.12", "N 2.19 3.80 5.13", "N -0.22 2.39 5.10", "N -1.95 6.22 5.12", "N -4.39 2.78 5.11", "Si -1.49 5.40 6.59", "Si -3.89 3.61 6.56", "Si -1.16 2.41 6.57", "N -2.17 3.81 6.64", "N 0.24 5.25 6.62", "N 1.95 1.37 6.55", "N 4.40 4.80 6.61", "Si 1.53 2.24 7.99", "Si 3.90 3.99 8.08", "Si 1.18 5.20 8.09", "N 2.19 3.80 8.13", "N -0.16 2.45 7.96", "H -0.57 3.07 8.67", "N -1.99 6.24 8.00", "H -2.05 5.66 8.83", "N -4.34 2.77 8.02", "H -3.54 2.72 8.66", "O 1.95 1.35 9.34", "H -4.61 4.18 9.10", "O 4.22 4.70 9.52", "O 0.33 5.25 9.49", "Si -1.71 1.86 10.67", "O -1.97 3.36 10.03", "O -0.15 1.37 10.88", "C -2.33 1.85 12.42", "C -1.95 0.57 13.17", "C -1.87 0.64 14.69", "C -1.32 -0.68 15.20", "C -1.12 -0.81 16.70", "C -0.52 -2.16 17.05", "C -0.27 -2.38 18.54", "C 0.35 -3.74 18.83", "C 0.60 -3.97 20.32", "C 1.23 -5.33 20.62", "C 1.47 -5.55 22.11", "C 2.10 -6.90 22.43", "C 2.33 -7.10 23.92", "C 2.96 -8.44 24.27", "C 3.19 -8.63 25.77", "C 3.85 -9.97 26.11", "C 4.09 -10.17 27.61", "C 4.80 -11.48 27.93", "H -1.94 4.14 10.65", "H 0.57 1.42 10.17", "H -1.79 2.71 12.87", "H -3.40 2.10 12.51", "H -0.95 0.25 12.84", "H -2.67 -0.23 12.90", "H -2.86 0.86 15.14", "H -1.20 1.47 14.99", "H -1.98 -1.50 14.86", "H -0.35 -0.87 14.70", "H -2.09 -0.68 17.23", "H -0.46 0.01 17.07", "H 0.44 -2.28 16.50", "H -1.18 -2.96 16.67", "H 0.38 -1.58 18.93", "H -1.23 -2.28 19.09", "H -0.31 -4.54 18.44", "H 1.30 -3.83 18.28", "H -0.36 -3.88 20.87", "H 1.25 -3.17 20.71", "H 2.19 -5.42 20.07", "H 0.58 -6.13 20.22", "H 2.11 -4.74 22.50", "H 0.51 -5.45 22.65", "H 1.46 -7.71 22.04", "H 3.06 -6.99 21.89", "H 1.36 -7.00 24.46", "H 2.96 -6.28 24.31", "H 3.93 -8.54 23.74", "H 2.33 -9.26 23.89", "H 3.82 -7.80 26.15", "H 2.23 -8.54 26.31", "H 3.22 -10.80 25.73", "H 4.81 -10.05 25.57", "H 4.68 -9.32 27.99", "H 3.12 -10.12 28.14", "H 5.79 -11.53 27.44", "H 4.96 -11.61 29.02", "H 4.22 -12.35 27.58", "Si 0.41 5.37 11.14", "O -1.22 5.35 11.57", "O 1.12 6.74 11.67", "C 1.28 3.92 11.92", "C 1.18 3.73 13.45", "C 1.61 2.32 13.89", "C 1.74 2.11 15.41", "C 2.28 0.72 15.79", "C 2.50 0.52 17.29", "C 3.10 -0.85 17.66", "C 3.33 -1.04 19.16", "C 3.96 -2.40 19.52", "C 4.19 -2.60 21.02", "C 4.82 -3.95 21.36", "C 5.06 -4.17 22.86", "C 5.69 -5.53 23.19", "C 5.94 -5.75 24.68", "C 6.58 -7.11 24.99", "C 6.84 -7.35 26.48", "C 7.50 -8.71 26.76", "C 7.75 -8.98 28.24", "H -1.56 6.06 12.14", "H 0.66 7.60 11.46", "H 0.85 3.02 11.44", "H 2.33 3.93 11.58", "H 0.13 3.91 13.78", "H 1.79 4.50 13.97", "H 2.58 2.07 13.41", "H 0.89 1.58 13.48", "H 2.41 2.89 15.83", "H 0.76 2.27 15.90", "H 3.24 0.55 15.26", "H 1.59 -0.05 15.40", "H 1.53 0.64 17.83", "H 3.16 1.32 17.68", "H 2.44 -1.65 17.28", "H 4.06 -0.97 17.12", "H 3.99 -0.23 19.54", "H 2.37 -0.93 19.70", "H 4.92 -2.51 18.99", "H 3.31 -3.21 19.14", "H 3.23 -2.50 21.56", "H 4.84 -1.79 21.41", "H 4.18 -4.77 20.98", "H 5.78 -4.06 20.83", "H 5.70 -3.36 23.25", "H 4.10 -4.08 23.41", "H 6.65 -5.62 22.65", "H 5.05 -6.34 22.80", "H 4.98 -5.67 25.23", "H 6.58 -4.94 25.08", "H 5.94 -7.92 24.60", "H 7.54 -7.19 24.44", "H 7.48 -6.55 26.89", "H 5.89 -7.28 27.04", "H 6.86 -9.51 26.34", "H 8.45 -8.77 26.20", "H 6.81 -8.97 28.81", "H 8.22 -9.96 28.40", "H 8.41 -8.22 28.68"]}, "run_times": ["rev-vdW-DF2 relaxation of a molecule in VASP, with the learned potential PET-MAD-S choosing the steps, 2 runs (62 atoms): 624 to 1,097 s each on 32 vCPUs (AMD EPYC, Intel Xeon).", "single points of a molecule in VASP, in rev-vdW-DF2, optB88-vdW, BEEF-vdW (62 atoms): 635 s on 32 vCPUs (AMD EPYC).", "single points of a molecule in VASP, in r²SCAN+rVV10 (62 atoms): 420 s on 32 vCPUs (AMD EPYC).", "rev-vdW-DF2 relaxation of a molecule in VASP, with the learned potential PET-MAD-S choosing the steps (3 atoms): 206 s on 8 vCPUs (AMD EPYC).", "single points of a molecule in VASP, in rev-vdW-DF2, optB88-vdW, BEEF-vdW (3 atoms): 410 s on 8 vCPUs (AMD EPYC).", "single points of a molecule in VASP, in r²SCAN+rVV10 (3 atoms): 295 s on 8 vCPUs (AMD EPYC).", "search over packings with the learned potential PET-MAD-S and D3 (168 atoms): 2,070 s on 32 vCPUs (AMD EPYC).", "rev-vdW-DF2 relaxation in VASP, with the learned potential PET-MAD-S choosing the steps, 6 runs (109 to 168 atoms): 687 to 1,129 s each on 32 vCPUs (AMD EPYC, Intel Xeon).", "rev-vdW-DF2 relaxation in VASP, with the learned potential PET-MAD-S choosing the steps, 3 runs (50 atoms): 574 to 832 s each on 16 vCPUs (AMD EPYC).", "single points in VASP, in rev-vdW-DF2, optB88-vdW, BEEF-vdW, 2 runs (109 to 168 atoms): 740 to 932 s each on 32 vCPUs (AMD EPYC).", "single points in VASP, in r²SCAN+rVV10, 3 runs (50 to 168 atoms): 615 to 1,824 s each on 32 vCPUs (AMD EPYC).", "single points in VASP, in rev-vdW-DF2, with spin, 2 runs (109 to 168 atoms): 793 to 1,110 s each on 32 vCPUs (AMD EPYC).", "single points in VASP, in rev-vdW-DF2, optB88-vdW, BEEF-vdW (50 atoms): 1,412 s on 16 vCPUs (AMD EPYC).", "search over packings with the learned potential PET-MAD-S and D3 (109 atoms): 823 s on 16 vCPUs (AMD EPYC)."]}